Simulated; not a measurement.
{"formula": "Ti9Te16", "space_group": "P2/m", "property": "Bader charges", "method": {"name": "r²SCAN+rVV10, with Bader's analysis of the density", "program": "our DFT code", "known_error": "In our tests on over 100 crystals, our DFT code's and VASP's mean charges of an element differed by 0.01 e in the median, and by about 0.3 e at most, in perchlorates, where our DFT code's match a calculation with all the electrons."}, "notes": ["Sites are numbered by element in the order of the structure's list, and are given only where an element's atoms differ by 0.05 e or more.", "A Bader charge is not an oxidation state: in a salt it's usually smaller, and in an alloy it also counts how the atoms share the space.", "Our own script averages the atoms' charges, and gives any maximum of the density on a bond between two like atoms of a non-metal or metalloid to those atoms.", "Electrons between the atoms, as in an electride, count as an atom's unless the density has a maximum there.", "The values leave out spin–orbit coupling."], "caution": "The crystal's structure or ground state is in some doubt; see the notes after the results.", "structure": {"cell": {"a": 9.243, "b": 7.682, "c": 9.298, "beta": 91.2}, "sites": [["Ti", "1a", 0, 0, 0], ["Ti", "2j", 0.5, 0.2625, 0], ["Ti", "2k", 0, 0.2446, 0.5], ["Ti", "2m", 0.2412, 0, 0.241], ["Ti", "2n", 0.2577, 0.5, 0.2434], ["Te", "2m", 0.2147, 0, 0.5407], ["Te", "2m", 0.2933, 0, 0.9457], ["Te", "2n", 0.2117, 0.5, 0.5357], ["Te", "2n", 0.2848, 0.5, 0.9488], ["Te", "4o", 0.031, 0.257, 0.2045], ["Te", "4o", 0.459, 0.2476, 0.2939]], "relaxed_in": "r²SCAN+rVV10", "starting_structure": "a guess, made by putting other elements into another crystal's structure, and relaxing or resizing it with learned potentials"}, "values": {"mean_charges_e": {"Ti": 1.45, "Te": -0.81}, "charges_of_unlike_sites_e": {"Ti1": 1.36, "Ti2": 1.46, "Ti3": 1.47, "Ti4": 1.44, "Ti5": 1.47, "Te1": -0.77, "Te2": -0.89, "Te3": -0.76, "Te4": -0.79, "Te5": -0.89, "Te6": -0.76}, "mean_basin_volumes_Å3": {"Ti": 11.1, "Te": 35.0}}, "ground_state": {"method": "r²SCAN+rVV10", "program": "our DFT code", "energy_above_hull_meV_per_atom": 6, "magnetic_order": "ferromagnetic", "kind_of_order_is_decided_in_this_method": false}, "notes_on_the_results": {"notes": ["The remaining notes are on the crystal's structure and ground state.", "The magnetic order is undecided, since the lowest states are too close to rank with confidence. DFT often gives a metal weak moments that the real one lacks, so this one's may not be real."]}, "run_times": {"this_property": ["Our DFT code, r²SCAN+rVV10 single point with Bader charges (25 atoms, 384 k-points, spin-polarised): 16 min on 16 vCPUs (AMD EPYC)."]}}